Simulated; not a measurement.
{"property": "segregation of a dopant, solute or vacancy to a planar fault", "host": "InAs", "host_structure": "zinc-blende", "fault": "coherent twin boundary on (1 1 1)", "guest": "Zr on a site of In, at a charge of +1", "series": ["Guests on sites of In at the coherent twin boundary on (1 1 1) in zinc-blende InAs"], "definition": "A segregation energy is that of the cell with the guest at a site, less that with it at the reference, 8.4 Å from the fault's middle. A negative one means that the fault binds the guest. The twin is a rotated one, which keeps the crystal's polarity. The cell has a uniform background of opposite charge, and no free carriers. The record is for this charge alone, which needn't be the stable one. The fault is polar: in r²SCAN an electron's potential energy steps by +0.012 eV across it, as the height rises towards the cation face. So a positive guest lies 0.012 eV higher anywhere below the fault, until free carriers screen the step. Its energies are shifted to count from the crystal on the other side, with the repeated cell's own field taken out. Every method takes r²SCAN's step, so they agree more than they otherwise would.", "method": "r²SCAN, with plane waves and PAW, in a fixed periodic cell of 240 sites, in which the faults lie 18 Å apart and the guest 15.0 Å from its images. The learned potential PET-MAD, which knows no charge, relaxed 20 starts, with the guest or its neighbours pushed off each site. r²SCAN relaxed every atom, from each ideal site, shaken and without symmetry. The plane waves faded out smoothly about a cutoff of 390 eV, with Gaussian smearing of 0.01 eV, and energies are taken to zero width. The k-mesh was 2×2×1, shifted off Γ. The DFT code's search for lower electronic states ran on each final structure, and included magnetic ones. HSE06 and PBEsol repeated the main sites as single points on r²SCAN's structures, at 300 and 300 eV. The structures were scaled by 0.996 for PBEsol, which brings the pure host to that functional's own volume. There is no spin–orbit coupling, and no vibration or temperature. Neighbours are listed out to 3.23 Å, or to 1.22 times the nearest one's distance if that is more.", "known_errors": "No segregation energy has been checked against a measurement. Wider or longer cells moved ten guests' energies by 0.003 eV (3%) on average, and at most by 0.019. A search with about three times the starts, and harder shakes, changed one of 32 cases drawn at random by over 0.01 eV: an interstitial H, by 0.08. None of those guests had a lone pair.", "segregation_energy_on_the_site_nearest_the_fault's_middle_eV": {"r2SCAN": -0.061, "HSE06": -0.056, "PBEsol": -0.074}, "agreement": "The methods agree on the sign. They span 0.018, or 28% of their mean size.", "sites": [{"height_ang": -1.33, "segregation_energy_eV": {"r2SCAN": -0.061, "HSE06": -0.056, "PBEsol": -0.074}, "r2SCAN": {"without_the_guest": {"stacking": "hexagonal", "neighbours_ang": "3 As at 2.647, 1 As at 2.654", "bader_charge_e": 0.85}, "neighbours_ang": "1 As at 2.610, 3 As at 2.622", "move_off_the_site_ang": 0.01, "bader_charge_e": 1.78, "gap_on_a_mesh_that_misses_the_band_edges_eV": 1.1}}, {"height_ang": 2.21, "segregation_energy_eV": {"r2SCAN": -0.039, "HSE06": -0.037, "PBEsol": -0.045}, "r2SCAN": {"without_the_guest": {"stacking": "cubic", "neighbours_ang": "4 As at 2.645", "bader_charge_e": 0.85}, "neighbours_ang": "4 As at 2.622", "move_off_the_site_ang": 0.04, "bader_charge_e": 1.79, "gap_on_a_mesh_that_misses_the_band_edges_eV": 1.1}}, {"height_ang": -4.86, "segregation_energy_eV": {"r2SCAN": 0.002}, "r2SCAN": {"without_the_guest": {"stacking": "cubic", "neighbours_ang": "4 As at 2.645", "bader_charge_e": 0.85}, "neighbours_ang": "1 As at 2.615, 3 As at 2.621", "move_off_the_site_ang": 0.01, "bader_charge_e": 1.78, "gap_on_a_mesh_that_misses_the_band_edges_eV": 1.1}}, {"height_ang": 5.73, "segregation_energy_eV": {"r2SCAN": 0.001}, "r2SCAN": {"without_the_guest": {"stacking": "cubic", "neighbours_ang": "4 As at 2.645", "bader_charge_e": 0.84}, "neighbours_ang": "4 As at 2.619", "move_off_the_site_ang": 0.0, "bader_charge_e": 1.78, "gap_on_a_mesh_that_misses_the_band_edges_eV": 1.1}}, {"height_ang": -8.38, "role": "the reference", "stands_at_eV": 0.012, "r2SCAN": {"without_the_guest": {"stacking": "cubic", "neighbours_ang": "4 As at 2.645", "bader_charge_e": 0.84}, "neighbours_ang": "4 As at 2.619", "move_off_the_site_ang": 0.0, "bader_charge_e": 1.78, "gap_on_a_mesh_that_misses_the_band_edges_eV": 1.1}}], "clean_fault_r2SCAN": {"energy_mJ_per_m2": 13.7, "expansion_along_the_normal_ang": 0.008, "volume_for_each_site_ang3": 28.51}, "perfect_crystal_r2SCAN": {"space_group": "F-43m (216)", "unstrained_cell_to_which_the_indices_refer": {"a_ang": 6.109, "b_ang": 6.109, "c_ang": 6.109, "alpha": 90.0, "beta": 90.0, "gamma": 90.0}, "bulk_modulus_at_fixed_shape_and_sites_GPa": 57, "unstrained_gap_eV": 0.09}, "structures_r2SCAN": {"about": "The atoms are those nearest the guest, in Å from it, with z along the fault's normal.", "cell_ang": [[12.959, -7.482, 0.0], [0.0, 14.964, 0.0], [0.0, 0.0, 35.287]], "at_a_height_of_-1.33_ang": ["Zr 0.000 0.000 0.000", "As 0.001 -0.001 2.610", "As 2.137 1.233 -0.889", "As 0.000 -2.467 -0.889", "As -2.137 1.233 -0.889", "In 2.158 3.767 -0.001", "In 4.342 -0.016 -0.001", "In 2.184 -3.753 -0.002", "In -4.342 -0.017 -0.001", "In -2.157 3.768 -0.001", "In -2.184 -3.753 0.000", "In -2.185 1.261 3.537", "In 2.187 1.261 3.537", "In 0.001 -2.525 3.537", "In -2.158 1.245 -3.574", "In 2.158 1.246 -3.575", "In 0.000 -2.493 -3.575"], "at_the_reference": ["Zr 0.000 0.000 0.000", "As 0.001 0.000 2.618", "As 2.140 1.235 -0.872", "As 0.000 -2.471 -0.872", "As -2.140 1.236 -0.872", "In -2.185 -3.752 0.015", "In -4.342 -0.016 0.014", "In 2.158 3.768 0.015", "In 4.343 -0.016 0.015", "In 2.185 -3.753 0.014", "In -2.157 3.770 0.014", "In 2.158 1.246 -3.559", "In 0.000 -2.492 -3.559", "In -2.158 1.246 -3.558", "In -2.182 -1.260 3.542", "In 0.001 2.521 3.541", "In 2.184 -1.260 3.541"]}, "run_times": ["r²SCAN relaxation of the perfect crystal, in the DFT code (2 atoms): 10 s on 8 vCPUs (AMD EPYC).", "r²SCAN relaxation of a fault, with single points of it and of the perfect crystal, in the DFT code, 2 runs (20 to 40 atoms): 141 to 866 s each on 16 vCPUs (AMD EPYC, Intel Xeon).", "a search of a guest's sites and forms on the learned potential PET-MAD (240 atoms): 110 s on 16 vCPUs (AMD EPYC).", "r²SCAN runs of the wide cell without a guest, in the DFT code, 2 runs (240 atoms): 118 to 528 s each on 16 vCPUs (AMD EPYC, AMD EPYC 9755).", "r²SCAN relaxation and single point of a guest at one site, in the DFT code, 5 runs (240 atoms): 1,134 to 2,482 s each on 16 vCPUs (AMD EPYC, Intel Xeon).", "HSE06 single points on r²SCAN's structures, in the DFT code (240 atoms): 146 s on one H100.", "PBEsol search for the perfect crystal's volume, in the DFT code (2 atoms): 4 s on 8 vCPUs (AMD EPYC).", "PBEsol single points on r²SCAN's structures, in the DFT code (240 atoms): 29 s on one H100.", "PBEsol single points on r²SCAN's structures, in the DFT code, 2 runs (240 atoms): 1,451 to 1,957 s each on 16 vCPUs (Intel Xeon 6975P-C)."]}